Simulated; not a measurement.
{"formula": "Zr2Ti3Ir", "space_group": "P6_3/mmc", "property": "plasma frequency and Fermi velocity", "method": {"name": "r²SCAN", "program": "The DFT code and BoltzTraP2 26.3.1", "known_error": "In our tests on 28 metals, its plasma frequencies missed the measured ones by 13% in the median and were mostly too high, most of all in the magnets Fe and FeSn, at 1.7 and 2.6 times the measured."}, "notes": ["BoltzTraP2 interpolated the bands from 504 irreducible k-points. The sums over the Fermi surface are at 300 K, without spin–orbit coupling. The plasma frequency is Drude's, unscreened. All electrons are taken to have one mean free path λ, which isn't calculated. Correlations that make electrons heavier are left out."], "values": {"plasma_frequency_eV": 2.46, "rms_fermi_velocity_1e5_m_per_s": 2.09, "resistivity_times_mean_free_path_1e-16_ohm_m2": 19.0, "lowest_plasma_frequency_eV": 2.42, "highest_plasma_frequency_eV": 2.54, "resistivity_times_mean_free_path_along_best_axis_1e-16_ohm_m2": 18.9, "resistivity_times_mean_free_path_along_worst_axis_1e-16_ohm_m2": 19.3}, "structure": {"cell": {"a": 5.603, "c": 8.095}, "sites": [["Zr", "4f", "1/3", "2/3", 0.0649], ["Ti", "6h", 0.8314, 0.6628, 0.25], ["Ir", "2a", 0, 0, 0]], "relaxed_in": "r²SCAN", "starting_structure": "a guess, made by putting other elements into another crystal's structure, and relaxing or resizing it with learned potentials"}, "ground_state": {"method": "r²SCAN", "program": "dft", "energy_above_hull_meV_per_atom": 13, "magnetic_order": "none"}, "notes_on_the_results": {"notes": ["The plasma frequency is 2.42 eV in the ab plane and 2.54 along c, with a root mean square of 2.46. On their own k-mesh, these sums have 0.98 states per eV and atom at the Fermi level.", "The resistivity times λ is 18.9 × 10⁻¹⁶ Ω m² in the ab plane and 19.3 along c, with a harmonic mean of 19.0.", "The remaining notes are on the crystal's structure and ground state.", "The crystal lies 13 meV per atom above another structure of this formula, one built by analogy with a form of Zr₂V₃Ir, in space group R-3m."]}, "run_times": {"this_property": ["r²SCAN single point with band energies (12 atoms, 245 k-points, bands at 48 k-points): 27 s on 4 vCPUs (Intel Xeon).", "r²SCAN single point with band energies, 6 runs (12 atoms, 245 k-points): from 8 s (bands at 95 k-points) to 23 s (bands at 231 k-points) on 16 vCPUs, summing to 97 s.", "BoltzTraP2, band interpolation and Boltzmann transport, 4 runs (12 atoms): from 4 s (10 bands, 48 irreducible k-points) to 7 s (12 bands, 504 irreducible k-points) on 4 vCPUs (AMD EPYC), summing to 19 s.", "Together these used 29 vCPU-minutes."]}}